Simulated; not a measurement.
{"formula": "PaBr11", "space_group": "P-1", "property": "Bader charges", "method": {"name": "r²SCAN+rVV10, with Bader's analysis of the density", "program": "our DFT code", "known_error": "In our tests on over 100 crystals, our DFT code's and VASP's mean charges of an element differed by 0.01 e in the median, and by about 0.3 e at most, in perchlorates, where our DFT code's match a calculation with all the electrons."}, "notes": ["Sites are numbered by element in the order of the structure's list, and are given only where an element's atoms differ by 0.05 e or more.", "A Bader charge is not an oxidation state: in a salt it's usually smaller, and in an alloy it also counts how the atoms share the space.", "Our own script averages the atoms' charges, and gives any maximum of the density on a bond between two like atoms of a non-metal or metalloid to those atoms.", "The values leave out spin–orbit coupling.", "The remaining notes are on the crystal's structure and ground state.", "Few compounds of Pa have been made, so a missing competing phase is likelier than usual.", "Where empty 5f levels set the gap, that in r²SCAN+rVV10 can be far narrower than a hybrid functional's, and we haven't tested it against measurement."], "caution": "The crystal's structure or ground state is in some doubt; see the notes after the results.", "structure": {"cell": {"a": 7.16, "b": 7.524, "c": 8.421, "alpha": 93.13, "beta": 92.68, "gamma": 70.13}, "sites": [["Pa", "1a", 0, 0, 0], ["Br", "1g", 0, 0.5, 0.5], ["Br", "2i", 0.1367, 0.9335, 0.2994], ["Br", "2i", 0.2471, 0.1909, 0.9585], ["Br", "2i", 0.2817, 0.6586, 0.9], ["Br", "2i", 0.3375, 0.2595, 0.5729], ["Br", "2i", 0.4778, 0.7133, 0.6555]], "relaxed_in": "r²SCAN+rVV10", "starting_structure": "a guess, made by putting other elements into another crystal's structure, and relaxing or resizing it with learned potentials"}, "values": {"mean_charges_e": {"Pa": 2.42, "Br": -0.22}, "charges_of_unlike_sites_e": {"Br1": 0.06, "Br2": -0.49, "Br3": -0.48, "Br4": -0.37, "Br5": 0.06, "Br6": 0.05}, "mean_basin_volumes_Å3": {"Pa": 19.0, "Br": 36.2}}, "ground_state": {"method": "r²SCAN+rVV10", "program": "our DFT code", "energy_above_hull_meV_per_atom": 15, "magnetic_order": "none"}, "notes_on_the_results": {"notes": ["The basins leave out 2% of the cell, where the density is under 0.001 electrons per bohr³.", "The remaining notes are on the crystal's structure and ground state.", "The crystal's relaxation moved far from the starting structure."]}, "run_times": {"this_property": ["Our DFT code, r²SCAN+rVV10 single point with Bader charges (12 atoms, 120 k-points): 51 s on 16 vCPUs (Intel Xeon)."]}}